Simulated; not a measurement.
{"series": "In in place of Mo at the dislocations of Mo", "what_changes": "the dislocation", "about": "These values are gathered from the members' own records, and the series may have further members that aren't given here. A pair of members is compared in the methods that have both. The methods disagree on it if two put it in opposite orders, each by more than any stated margin, and it's otherwise too close to tell if one is within that margin. Signs are counted likewise. A percentage is null where the mean size is within the margin. Agreement between methods doesn't show that they're right.", "quantities": [{"quantity": "the binding energy at the best place found, in eV (positive for attraction)", "methods_and_checks": ["Plane-wave PAW DFT, on periodic arrays of dislocations 1 to 4 nm apart. PBEsol relaxed the structures, or RPBE those of Fe, Co and Ni, and the other methods are single points. This kind of calculation narrowly missed its check against measurements. r²SCAN gave 9 of 13 bindings within a factor of 1.5 (median error 18%), while H in Al, N in Fe, O in Ta and Ag in Al were 36 to 70% too weak. Differences between like cases had 13 of 16 signs right, but a median error of 53%, where 50% was allowed. That covers only the hosts Al, Fe, Ni, Cu, Ag, Ta and W."], "members": [{"member": "1/2⟨111⟩ edge dislocation", "PBEsol": 1.09, "r²SCAN": 1.12, "RPBE": 1.12}, {"member": "1/2⟨111⟩ screw dislocation", "PBEsol": 0.58, "r²SCAN": 0.62, "RPBE": 0.59}, {"member": "1/2⟨111⟩ 71° mixed dislocation", "PBEsol": 0.87, "r²SCAN": 0.9, "RPBE": 0.9}, {"member": "⟨100⟩ edge dislocation", "PBEsol": 1.46, "r²SCAN": 1.48, "RPBE": 1.45}], "agreement": {"margin": 0.03, "all methods": {"on_each_member's_sign": {"agree": 4, "disagree": 0}, "on_each_pair's_order": {"agree": 6, "disagree": 0}}, "r²SCAN against PBEsol": {"on_each_member's_sign": {"agree": 4, "disagree": 0}, "on_each_pair's_order": {"agree": 6, "disagree": 0}, "mean_difference": 0.03, "mean_absolute_difference_as_percent_of_the_mean_size": 3.0, "mean_absolute_difference_in_changes_between_members_as_percent_of_their_mean_size": 2.1}, "RPBE against PBEsol": {"on_each_member's_sign": {"agree": 4, "disagree": 0}, "on_each_pair's_order": {"agree": 6, "disagree": 0}, "mean_difference": 0.015, "mean_absolute_difference_as_percent_of_the_mean_size": 2.0, "mean_absolute_difference_in_changes_between_members_as_percent_of_their_mean_size": 4.9}}}]}